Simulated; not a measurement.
{"material": "P2₁/m ZrTe₃(001) on P6₃/mmc CaIn₂P₂(10-10)", "family": "metals on semiconductors and insulators", "design": {"substrate": "CaIn2P2", "film": "ZrTe3", "fit": 1}, "method": "One abrupt interface between two stoichiometric slabs in vacuum, at 0 K, with the film strained to the substrate. Indices are on the axes of each space group's standard setting. Each crystal was relaxed beforehand in r²SCAN+rVV10 in VASP. The learned potential PET-MAD ranked its faces and endings, and with D3 chose the arrangement, and but for magnetic metals and some other magnets set the film's thinning and inner displacements and each slab's far face, which DFT holds as they are. r²SCAN+rVV10 in our DFT code (PAW, 480 eV, dipole correction) relaxed up to 6 Å on each side of the interface, and the same atoms of each slab alone, for up to three pairs of endings. The values are those of the pair with the highest work of separation less the cost of its two cuts, which is the potential's less what the bare slabs gain in DFT. Band edges are those of the unstrained bulk crystals in HSE06, plus any spin–orbit shift from r²SCAN in VASP, lined up by the atoms' potentials in each slab's middle, and followed to the interface along any field there.", "check_against_measurements": {"summary": "The barriers were compared with published measurements on 249 pairs, whatever face was measured and with a pair's two barriers related by its measured gap, and were 0.45 eV off for electrons and 0.53 for holes (root mean square), with the largest misses on wide gaps. Their differences between two substrates under one metal beat predicting none, though for electrons only narrowly without the gaps of over 5 eV, but those between two metals on one substrate didn't: they were 0.44 eV off against 0.38, though 70% of those measured at 0.2 eV or more had the right sign. The works were compared with those of 62 pairs, mostly from liquid drops on ceramics or glass and then raised by 28% (the median by which the solid metals' calculated surface energies exceed their liquids' measured surface tensions), and were 0.76 J/m² too high on average, most of all on nitrides, SiC and diamond, and their differences were worse than predicting none (1.04 against 0.54 J/m²). The dipole is unchecked. Where two metals' barriers were calculated to differ by 0.65 eV or more, the measured difference was typically a third of that, so a ranking of metals is the calculation's, and may not hold in real contacts. The 25 electron barriers that were calculated at 0.6 eV or less, with 1.5 eV or more for holes, were 0.5 eV too low on average. About a fifth of the library was added after this comparison: most of its magnets, ordered alloys and semimetals, every crystal of over 24 atoms, and those with Pr, Nd or a noble gas. Eleven electron barriers with those metals, seven of them Cr's, were then 0.77 eV off, or 0.43 without Cr on BN, which was 2.2 eV too low. Three more were stopped unfinished.", "properties": {"electron barrier": {"bar": "missed, with an error in a change of substrate of 0.63 eV, against a bar of 0.40 and 1.31 for predicting no change", "least_change_taken_as_resolved": "0.65 eV"}, "hole barrier": {"bar": "missed, with an error in a change of substrate of 0.80 eV, against a bar of 0.40 and 1.71 for predicting no change", "least_change_taken_as_resolved": "0.8 eV"}}, "failed": {"a barrier's change between two metals on one substrate": "an error of 0.44 eV, against a bar of 0.40 and 0.38 for predicting no change", "work of separation": "an error in a change of 1.04 J/m², against a bar of 0.45 and 0.54 for predicting no change"}}, "known_limit": "Against measurements of liquid metals on crystals with a gap, this method's works of separation did worse than predicting no change. They are those of ideal, clean faces, and can be many times the measured ones, above all on diamond, SiC and nitrides.", "warnings": ["Nothing tests how far the two crystals would react in time, or whether this interface could be grown. Other faces, endings or oxygen contents can give very different values."], "caution": "Some of these results are doubtful; see the notes after them.", "substrate": {"formula": "CaIn2P2", "space_group": "P6_3/mmc", "lattice_lengths_A": [4.036, 4.036, 17.422], "face": "(10-10)", "cells_in_the_ending": 1, "outer_planes_before_relaxing": "In₂, P₂ at 1.2 Å, Ca₂ at 2.3 Å", "on_the_relaxed_bare_face": "each element's outermost atom lies at a depth of 0.0 Å for In, 0.5 Å for P and 1.9 Å for Ca", "hse06_gap_eV": 1.14, "r2scan_rvv10_gap_without_spin_orbit_coupling_eV": 0.86, "spin_orbit_coupling_included": true, "bare_ionisation_energy_eV": 3.3, "bare_electron_affinity_eV": 2.16}, "film": {"formula": "ZrTe3", "space_group": "P2_1/m", "lattice_lengths_A": [5.916, 3.972, 10.22], "face": "(001)", "cells_in_the_ending": 1, "outer_planes_before_relaxing": "Te₂, Zr at 1.7 Å, Te at 2.9 Å", "on_the_relaxed_bare_face": "each element's outermost atom lies at a depth of 0.0 Å for Te and 1.7 Å for Zr", "note": "The lattice lengths are the unstrained crystal's, and the bare levels the strained film's.", "bare_work_function_eV": 4.9}, "fit": "3 cells of ZrTe₃(001) on 1 of CaIn₂P₂(10-10), with [010] along [1-210], in 70.3 Å² and 118 atoms; the film is strained by +1.6% and −1.8% in the plane and −0.1% along its normal", "values": {"electron_barrier_eV": 1.52, "hole_barrier_eV": -0.38, "work_of_separation_J_per_m2": 0.49, "shortest_distance_across_A": 2.93, "interface_dipole_eV": 1.22}, "standard_errors": {"electron_barrier_eV": 0.38, "hole_barrier_eV": 0.38, "interface_dipole_eV": 0.38}, "definitions": {"electron_barrier_eV": "The substrate's conduction edge less the Fermi level.", "hole_barrier_eV": "The Fermi level less the substrate's valence edge.", "work_of_separation_J_per_m2": "The energy to part the interface into two relaxed slabs, with the film still strained.", "shortest_distance_across_A": "The shortest distance between an atom of the substrate and one of the film.", "interface_dipole_eV": "How far joining raises the film's levels against the substrate's, from where a common vacuum level puts them.", "standard_errors": "Rough allowances for tied endings, a field in a slab, charge in r²SCAN's bands or a semimetal's gap on the k-mesh. They aren't statistical, and leave out the method's own error."}, "search": ["the learned potential PET-MAD, with D3's dispersion, relaxed 32 placings, and has a work of separation of 0.58 J/m² for this one", "CaIn₂P₂ ends, before relaxing and in one cell of its face, in In₂, P₂ at 1.2 Å, Ca₂ at 2.3 Å", "ZrTe₃ ends, before relaxing and in one cell of its face, in Te₂, Zr at 1.7 Å, Te at 2.9 Å"], "other_endings": [], "bonding": "shortest distance across 2.93 Å (Te–In, the film's atom first); contacts within 1.17 times their covalent radii and 0.7 Å of both atoms' shortest: Te–In 2.8 per nm² at 2.93 Å", "structure": {"cell_A": [[4.036, 0.0, 0.0], [0.0, 17.422, 0.0], [0.0, 0.0, 57.6]], "symbols": "In In P P Ca Ca In In P P In In P P Ca Ca In In P P In In P P Ca Ca In In P P In In P P Ca Ca In In P P In In P P Ca Ca In In P P In In P P Ca Ca In In P P In In P P Ca Ca P P In In Te Te Zr Te Te Zr Te Te Te Te Zr Te Te Zr Te Te Te Te Zr Te Te Zr Te Te Te Te Zr Te Te Zr Te Te Te Te Zr Te Te Zr Te Te Te Te Zr Te Te Zr Te Te", "substrate_atoms": 70, "positions_from_the_learned_potential_A": [[4.04, 14.46, 6.69], [4.03, 11.68, 6.71], [2.02, 10.34, 7.4], [2.02, 15.81, 7.38], [4.03, 0.17, 8.73], [4.03, 8.54, 8.73], [2.02, 14.47, 9.77], [2.02, 11.67, 9.78], [2.02, 6.94, 9.75], [2.01, 1.78, 9.76], [4.03, 2.98, 10.85], [4.03, 5.74, 10.84], [4.03, 10.52, 10.92], [4.03, 15.62, 10.92], [2.02, 0.08, 12.09], [2.02, 8.63, 12.09], [4.04, 14.46, 13.26], [4.04, 11.68, 13.26], [4.04, 6.92, 13.26], [4.04, 1.79, 13.26], [2.02, 2.97, 14.43], [2.02, 5.75, 14.43], [2.02, 10.5, 14.43], [2.02, 15.63, 14.43], [4.04, 0.0, 15.59], [4.04, 8.71, 15.59], [2.02, 14.46, 16.76], [2.02, 11.68, 16.76], [2.02, 6.92, 16.76], [2.02, 1.79, 16.76], [0.0, 2.97, 17.92], [0.0, 5.75, 17.92], [0.0, 10.5, 17.92], [0.0, 15.63, 17.92], [2.02, 0.0, 19.09], [2.02, 8.71, 19.09], [4.04, 14.46, 20.25], [4.04, 11.68, 20.25], [4.04, 6.92, 20.25], [4.04, 1.79, 20.25], [2.02, 2.97, 21.42], [2.02, 5.75, 21.42], [2.02, 10.5, 21.42], [2.02, 15.63, 21.42], [4.04, 0.0, 22.58], [4.04, 8.71, 22.58], [2.02, 14.46, 23.75], [2.02, 11.68, 23.75], [2.02, 6.92, 23.75], [2.02, 1.79, 23.75], [0.0, 2.97, 24.91], [0.0, 5.75, 24.91], [0.0, 10.5, 24.91], [0.0, 15.63, 24.91], [2.02, 17.35, 26.13], [2.02, 8.78, 26.12], [4.03, 14.46, 27.35], [0.0, 11.68, 27.36], [0.0, 6.93, 27.22], [4.03, 1.78, 27.21], [2.02, 2.95, 28.35], [2.02, 5.76, 28.36], [2.02, 10.5, 28.44], [2.02, 15.63, 28.44], [4.03, 17.2, 29.61], [0.0, 8.91, 29.6], [2.03, 7.06, 30.64], [2.02, 1.65, 30.63], [4.03, 2.98, 31.4], [0.01, 5.72, 31.41], [2.04, 9.98, 50.91], [2.05, 7.18, 50.89], [0.03, 8.59, 49.24], [0.02, 5.68, 48.06], [2.04, 8.6, 47.03], [2.04, 5.68, 45.87], [0.03, 7.1, 44.22], [0.02, 10.14, 44.14], [2.04, 8.61, 40.84], [2.05, 5.83, 40.77], [0.03, 7.24, 39.12], [0.02, 10.15, 37.9], [2.04, 7.27, 36.94], [2.04, 10.16, 35.69], [0.02, 5.86, 34.3], [0.02, 8.76, 33.96], [2.04, 4.17, 50.91], [2.05, 1.37, 50.89], [0.03, 2.78, 49.24], [0.02, 17.3, 48.06], [2.04, 2.79, 47.03], [2.04, 17.3, 45.87], [0.03, 1.29, 44.22], [0.02, 4.33, 44.14], [2.04, 2.8, 40.84], [2.05, 0.02, 40.77], [0.03, 1.44, 39.12], [0.02, 4.34, 37.98], [2.04, 1.41, 36.95], [2.04, 4.34, 35.83], [0.02, 17.34, 33.96], [0.02, 2.82, 34.3], [2.04, 15.79, 50.91], [2.05, 12.99, 50.89], [0.03, 14.4, 49.24], [0.02, 11.49, 48.06], [2.04, 14.4, 47.03], [2.04, 11.49, 45.87], [0.03, 12.9, 44.22], [0.02, 15.95, 44.14], [2.04, 14.42, 40.84], [2.05, 11.64, 40.77], [0.03, 13.05, 39.12], [0.02, 15.95, 37.9], [2.04, 13.06, 36.91], [2.04, 15.95, 35.68], [0.03, 11.58, 34.06], [0.03, 14.52, 34.04]], "relaxed_positions_A": [[4.04, 14.46, 6.69], [4.03, 11.68, 6.71], [2.02, 10.34, 7.4], [2.02, 15.81, 7.38], [4.03, 0.17, 8.73], [4.03, 8.54, 8.73], [2.02, 14.47, 9.77], [2.02, 11.67, 9.78], [2.02, 6.94, 9.75], [2.01, 1.78, 9.76], [4.03, 2.98, 10.85], [4.03, 5.74, 10.84], [4.03, 10.52, 10.92], [4.03, 15.62, 10.92], [2.02, 0.08, 12.09], [2.02, 8.63, 12.09], [4.04, 14.46, 13.26], [4.04, 11.68, 13.26], [4.04, 6.92, 13.26], [4.04, 1.79, 13.26], [2.02, 2.97, 14.43], [2.02, 5.75, 14.43], [2.02, 10.5, 14.43], [2.02, 15.63, 14.43], [4.04, 0.0, 15.59], [4.04, 8.71, 15.59], [2.02, 14.46, 16.76], [2.02, 11.68, 16.76], [2.02, 6.92, 16.76], [2.02, 1.79, 16.76], [0.0, 2.97, 17.92], [0.0, 5.75, 17.92], [0.0, 10.5, 17.92], [0.0, 15.63, 17.92], [2.02, 0.0, 19.09], [2.02, 8.71, 19.09], [4.04, 14.46, 20.25], [4.04, 11.68, 20.25], [4.04, 6.92, 20.25], [4.04, 1.79, 20.25], [2.02, 2.97, 21.42], [2.02, 5.75, 21.42], [2.02, 10.5, 21.42], [2.02, 15.63, 21.42], [4.04, 0.0, 22.58], [4.04, 8.71, 22.58], [2.02, 14.46, 23.75], [2.02, 11.68, 23.75], [2.02, 6.92, 23.75], [2.02, 1.79, 23.75], [0.0, 2.97, 24.91], [0.0, 5.75, 24.91], [0.0, 10.5, 24.91], [0.0, 15.63, 24.91], [2.02, 17.37, 26.12], [2.02, 8.76, 26.12], [4.04, 14.48, 27.33], [0.0, 11.65, 27.33], [0.0, 6.93, 27.23], [4.04, 1.78, 27.23], [2.02, 2.94, 28.37], [2.02, 5.77, 28.37], [2.02, 10.52, 28.44], [2.02, 15.6, 28.44], [4.04, 17.23, 29.58], [0.0, 8.9, 29.58], [2.02, 7.08, 30.66], [2.02, 1.62, 30.66], [4.04, 2.98, 31.38], [0.0, 5.72, 31.38], [2.04, 9.98, 50.95], [2.04, 7.19, 50.93], [0.02, 8.6, 49.28], [0.02, 5.69, 48.1], [2.04, 8.6, 47.07], [2.04, 5.69, 45.91], [0.02, 7.1, 44.26], [0.02, 10.14, 44.18], [2.03, 8.62, 40.88], [2.04, 5.83, 40.81], [0.02, 7.25, 39.16], [0.02, 10.15, 37.96], [2.04, 7.28, 36.99], [2.04, 10.17, 35.75], [0.02, 5.84, 34.32], [0.02, 8.76, 34.04], [2.04, 4.18, 50.95], [2.04, 1.38, 50.93], [0.02, 2.79, 49.28], [0.02, 17.3, 48.1], [2.04, 2.79, 47.07], [2.04, 17.3, 45.91], [0.02, 1.29, 44.26], [0.02, 4.34, 44.18], [2.03, 2.81, 40.88], [2.04, 0.03, 40.81], [0.02, 1.44, 39.16], [0.02, 4.34, 38.03], [2.04, 1.42, 36.99], [2.04, 4.34, 35.88], [0.02, 17.35, 34.04], [0.02, 2.85, 34.31], [2.04, 15.79, 50.95], [2.04, 12.99, 50.93], [0.02, 14.4, 49.28], [0.02, 11.5, 48.1], [2.04, 14.41, 47.07], [2.04, 11.49, 45.91], [0.02, 12.91, 44.26], [0.02, 15.95, 44.18], [2.03, 14.42, 40.88], [2.04, 11.64, 40.81], [0.02, 13.05, 39.16], [0.02, 15.95, 37.96], [2.04, 13.06, 36.96], [2.04, 15.94, 35.75], [0.02, 11.58, 34.08], [0.02, 14.53, 34.07]], "largest_force_eV_per_A": 0.021}, "notes_on_the_results": {"warnings": ["Alone, the slab of CaIn₂P₂ has states deep in its gap, as a face that isn't fully reconstructed does. Its bare levels, the dipole and the work may therefore be far from a real surface's, and so may the line-up where the crystals hardly bond.", "The Fermi level has reached r²SCAN's own valence band, whose carriers hold it back, so the barriers are less sure. The edges are read just behind the relaxed atoms.", "A negative barrier's size isn't reliable, since the edges were corrected after the charge had settled, and the k-mesh misses the band's extremum. It means that there is little or no barrier, and that the other is about the gap."]}, "run_times": ["structure search with the learned potential PET-MAD and D3 (118 atoms): 201 s on 16 vCPUs (AMD EPYC).", "r²SCAN+rVV10 potentials and edges of a bulk crystal in our DFT code (10 atoms): 14 s on 16 vCPUs (Intel Xeon).", "HSE06 band edges of a bulk crystal in our DFT code (10 atoms): 13 s on 16 vCPUs (Intel Xeon).", "r²SCAN+rVV10 relaxation of a slab in our DFT code, 3 runs (48 to 118 atoms): 119 to 333 s each on 16 vCPUs (AMD EPYC).", "r²SCAN+rVV10 single point of a slab in our DFT code, 3 runs (48 to 118 atoms): 48 to 319 s each on 16 vCPUs (AMD EPYC)."]}